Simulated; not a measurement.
{"property": "segregation of a dopant, solute or vacancy to a planar fault", "host": "InAs", "host_structure": "zinc-blende", "fault": "antiphase boundary on (1 1 0)", "guest": "P on a site of As, neutral", "series": ["Guests on sites of As at the antiphase boundary on (1 1 0) in zinc-blende InAs"], "definition": "A segregation energy is that of the cell with the guest at a site, less that with it at the reference, 7.6 Å from the fault's middle. A negative one means that the fault binds the guest. The two elements change places across the boundary, so that as built like atoms bond, as many of each. As the clean fault relaxed, its two sides moved 0.6 Å sideways from the ideal structure's. The record is for this charge alone, which needn't be the stable one.", "method": "r²SCAN, with plane waves and PAW, in a fixed periodic cell of 128 sites, in which the faults lie 17 Å apart and the guest 10.6 Å from its images. The learned potential PET-MAD, which knows no charge, relaxed 16 starts, with the guest or its neighbours pushed off each site. r²SCAN relaxed every atom, from each ideal site, shaken and without symmetry. The plane waves faded out smoothly about a cutoff of 390 eV, with Gaussian smearing of 0.01 eV, and energies are taken to zero width. The k-mesh was 2×2×1, shifted off Γ. The DFT code's search for lower electronic states ran on each final structure, and included magnetic ones. HSE06 and PBEsol repeated the main sites as single points on r²SCAN's structures, at 300 and 300 eV. The structures were scaled by 0.996 for PBEsol, which brings the pure host to that functional's own volume. There is no spin–orbit coupling, and no vibration or temperature. Neighbours are listed out to 3.23 Å, or to 1.22 times the nearest one's distance if that is more.", "known_errors": "No segregation energy has been checked against a measurement. Wider or longer cells moved ten guests' energies by 0.003 eV (3%) on average, and at most by 0.019. A search with about three times the starts, and harder shakes, changed one of 32 cases drawn at random by over 0.01 eV: an interstitial H, by 0.08. None of those guests had a lone pair.", "segregation_energy_on_the_site_nearest_the_fault's_middle_eV": {"r2SCAN": 0.012, "HSE06": 0.013, "PBEsol": 0.005}, "agreement": "A method is within 0.01 of zero, so the sign is unsure. They span 0.008, or 80% of their mean size.", "lowest_site_near_the_fault": {"height_ang": -3.3, "segregation_energy_eV": {"r2SCAN": -0.015, "HSE06": -0.017, "PBEsol": -0.014}}, "sites": [{"height_ang": -1.09, "segregation_energy_eV": {"r2SCAN": 0.012, "HSE06": 0.013, "PBEsol": 0.005}, "r2SCAN": {"without_the_guest": {"neighbours_ang": "1 As at 2.455, 2 In at 2.674, 1 In at 2.696", "bader_charge_e": -0.57}, "neighbours_ang": "1 As at 2.351, 2 In at 2.607, 1 In at 2.626", "move_off_the_site_ang": 0.03, "bader_charge_e": -0.71, "gap_on_a_mesh_that_misses_the_band_edges_eV": 1.32}}, {"height_ang": -3.3, "segregation_energy_eV": {"r2SCAN": -0.015, "HSE06": -0.017, "PBEsol": -0.014}, "r2SCAN": {"without_the_guest": {"neighbours_ang": "1 In at 2.636, 3 In at 2.642", "bader_charge_e": -0.85}, "neighbours_ang": "1 In at 2.568, 3 In at 2.576", "move_off_the_site_ang": 0.01, "bader_charge_e": -0.96, "gap_on_a_mesh_that_misses_the_band_edges_eV": 1.32}}, {"height_ang": -5.38, "segregation_energy_eV": {"r2SCAN": 0.012}, "r2SCAN": {"without_the_guest": {"neighbours_ang": "2 In at 2.645, 1 In at 2.651, 1 In at 2.658", "bader_charge_e": -0.84}, "neighbours_ang": "3 In at 2.582, 1 In at 2.592", "move_off_the_site_ang": 0.01, "bader_charge_e": -0.95, "gap_on_a_mesh_that_misses_the_band_edges_eV": 1.32}}, {"height_ang": -7.61, "role": "the reference", "stands_at_eV": 0.0, "r2SCAN": {"without_the_guest": {"neighbours_ang": "1 In at 2.640, 3 In at 2.647", "bader_charge_e": -0.84}, "neighbours_ang": "1 In at 2.573, 3 In at 2.582", "move_off_the_site_ang": 0.01, "bader_charge_e": -0.96, "gap_on_a_mesh_that_misses_the_band_edges_eV": 1.32}}], "relaxation_volume_at_the_reference_from_the_cell's_pressure_r2SCAN_ang3": -6.1, "clean_fault_r2SCAN": {"energy_mJ_per_m2": 436, "expansion_along_the_normal_ang": 0.04, "volume_for_each_site_ang3": 28.57}, "perfect_crystal_r2SCAN": {"space_group": "F-43m (216)", "unstrained_cell_to_which_the_indices_refer": {"a_ang": 6.109, "b_ang": 6.109, "c_ang": 6.109, "alpha": 90.0, "beta": 90.0, "gamma": 90.0}, "bulk_modulus_at_fixed_shape_and_sites_GPa": 57, "unstrained_gap_eV": 0.09}, "structures_r2SCAN": {"about": "The atoms are those nearest the guest, in Å from it, with z along the fault's normal.", "cell_ang": [[8.64, -6.109, 0.0], [8.64, 6.109, 0.0], [0.0, 0.0, 34.639]], "at_a_height_of_-1.09_ang": ["P 0.000 0.000 0.000", "As 0.000 1.088 2.084", "In -2.093 -1.553 0.026", "In 2.094 -1.552 0.026", "In 0.000 1.581 -2.097", "In -2.160 2.688 2.090", "In 2.161 2.689 2.089", "As -2.153 -2.951 -2.224", "As 2.153 -2.951 -2.224", "As 0.000 0.070 -4.289", "In 0.001 -0.534 4.258", "As -4.298 -0.021 -0.024", "As 4.300 -0.022 -0.024", "As -2.147 3.126 -2.230", "As 2.148 3.126 -2.230", "In -2.146 -3.400 2.090", "In 2.147 -3.400 2.090"], "at_the_reference": ["P 0.000 0.000 0.000", "In 0.000 1.495 2.094", "In 2.109 -1.487 0.065", "In 0.000 1.491 -2.108", "In -2.109 -1.488 0.064", "As -2.151 3.040 -2.085", "As 2.151 3.040 -2.085", "As 2.151 -3.042 -2.083", "As -2.151 -3.042 -2.084", "As 0.000 0.020 4.282", "As 4.306 -0.002 -0.004", "As -4.306 -0.002 -0.004", "As 0.000 0.003 -4.307", "As 2.152 -3.039 2.218", "As -2.152 -3.038 2.218", "As -2.150 3.042 2.222", "As 2.150 3.042 2.222"]}, "run_times": ["r²SCAN relaxation of the perfect crystal, in the DFT code (2 atoms): 10 s on 8 vCPUs (AMD EPYC).", "a search of a boundary's structures on the learned potential PET-MAD (32 atoms): 30 s on 16 vCPUs (AMD EPYC).", "r²SCAN relaxation of a fault, with single points of it and of the perfect crystal, in the DFT code (32 atoms): 606 s on 16 vCPUs (AMD EPYC 9755).", "a search of a guest's sites and forms on the learned potential PET-MAD (128 atoms): 43 s on 16 vCPUs (Intel Xeon).", "r²SCAN runs of the wide cell without a guest, in the DFT code, 2 runs (128 atoms): 18 to 507 s each on 16 vCPUs (AMD EPYC, Intel Xeon).", "r²SCAN relaxation and single point of a guest at one site, in the DFT code, 4 runs (128 atoms): 263 to 475 s each on 16 vCPUs (AMD EPYC, Intel Xeon).", "HSE06 single points on r²SCAN's structures, in the DFT code (128 atoms): 1,019 s on 32 vCPUs (Intel Xeon).", "PBEsol search for the perfect crystal's volume, in the DFT code (2 atoms): 4 s on 8 vCPUs (AMD EPYC).", "PBEsol single points on r²SCAN's structures, in the DFT code, 3 runs (128 atoms): 121 to 218 s each on 16 vCPUs (Intel Xeon, Intel Xeon 6975P-C)."]}